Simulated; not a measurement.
{"reaction": "Ti(OH)3Br + H2O → Ti(OH)4 + HBr", "what": "Protolysis in the gas: the OH of H2O takes the place of Br on Ti, and that leaves with its H.", "about": "One reaction of two uncharged molecules in the gas. The first is a precursor for atomic layer or chemical vapour deposition, a fragment of one or the product of its earlier exchanges, and the other a co-reactant, etchant, by-product or radical that it may meet. Such reactions run where doses overlap, and are only analogues of those on a surface. The reaction was listed by rule, so the same pair may react faster in another way, and its molecules may never have been made. Each is taken as a monomer, though some, such as BH3 and many of Al's, dimerise. Formulas show which atoms are joined, and no multiple bonds.", "method": {"program": "PySCF 2.15.1, in Gaussian basis sets with density fitting. Elements beyond Kr have scalar-relativistic core potentials, and lighter ones no relativity.", "search": "The learned potential OrbMol-v2 searched each molecule's shapes, conformers and spins. It sought the path from random guesses with the bonds half made, and by drawing the free molecules together, and followed each saddle down on both sides. Isomers of one complex are taken to interconvert freely.", "structures": "The lowest few forms of each molecule and the lowest path's saddles were relaxed in ωB97X-D3(BJ), in def2-TZVP with def2-SVP on C and H. So were that path's intermediates, and the reactants' complex and the deepest one where the potential binds them by over 34 kJ/mol, in one whole spin. That functional also gave the harmonic vibrations (by finite differences), the dipoles, the Mayer bond orders and the Hirshfeld charges, whose free atoms are spherical, spin-restricted Hartree–Fock ones.", "energies": "Single points on those structures in def2-TZVPD, with no counterpoise correction. ωB97M-V is the main method, and each molecule has the spin that is lowest in it. Open shells are unrestricted, and so is a singlet saddle, pair's complex or molecule with a partly filled d shell, where ωB97X-D3(BJ) finds that lower. Those states were tested for stability only in that functional, from which the others start. The d⁰ molecules of Cr, Ru and Os were tested too, unless a doubt says otherwise, but are taken as open shells only where all four functionals prefer that by 8 kJ/mol or more, since exact exchange favours it. Other singlet molecules are restricted and untested. r²SCAN has no exact exchange, and usually puts barriers too low. Spin–orbit coupling is left out, but for the levels of free O, OH and halogen atoms, which are from separate first-order PBE0 runs in our DFT code.", "CCSD(T)": "On restricted Hartree–Fock orbitals with a frozen core, in def2-TZVPP, plus MP2's change on going to def2-QZVPP. It isn't extrapolated to a complete basis. Transition metals' outer s and p shells, and the d shells of Ga to Br and In to I, are correlated in these valence bases with no counterpoise correction, which overbinds their saddles and complexes (by up to 26 kJ/mol, or 39%, in a few tests in MP2).", "thermal_terms": "Ideal gases at 1 bar, of rigid rotors with unscaled harmonic vibrations, each in one conformer. The entropy of modes under about 100 cm⁻¹ is damped by Grimme's formula. All the methods share these terms.", "rates": "Transition-state theory from the free reactants over each saddle, with Eckart's tunnelling. That is in series with their meeting, as hard spheres 5 Å across, and with the products' parting, by detailed balance with such a meeting (or for a single product, with its falling apart at kT/h). They're forward rates, in the limit of high pressure, with any complex in a steady state. An error of 10 kJ/mol changes one eightfold at 300 °C. The shared entropies' error can be tenfold too, and isn't in the spread."}, "known_errors": ["Against measurements on small molecules, ωB97M-V missed three of our five marks. Its reaction enthalpies are off by 7 kJ/mol on average (8%) in 27 cases with no transition metal, which passed, and by 20 (24%) in 14 with one, which missed. Its 16 rates of abstraction are off threefold on average, which passed. Its 12 other rates are off twentyfold, and their changes between like cases by 106%, which missed. The worst are its only two of transition metals: Ti(NMe2)4 with NH3 is ten million times too slow, for no known reason, and Fe(CO)4 with H2, which changes spin, 20,000 times too fast. Its 20 activation energies are off by 7 kJ/mol (42%), which missed. In that order CCSD(T), which lacks that Ti case, is off by 6%, 16%, elevenfold, eightfold and 21%. Four more cases have no calculated rate. Nearly all the rates are of silanes and germanes, and none is of Mo, W, Ru, Rh or Ir, nor of an exchange between centres, a silylation, an addition to an oxo or a transfer of O.", "In 47 random cases with a rate, most of them small, a separate search from other random starts gave one over ten times higher in 1 (2%), by 300,000 times, and over ten times lower in 2.", "DFT refines only the potential's lowest saddle for a stage, unless that fails. "], "molecules": {"Ti(OH)3Br": {"spin": "singlet", "reacting_bonds": ["Ti–Br 2.38 Å, order 0.98"], "dipole_D": 3.62, "symmetry_number": 3}, "H2O": {"spin": "singlet", "reacting_bonds": ["H–O 0.96 Å, order 1.00"], "dipole_D": 2.05, "symmetry_number": 2}, "Ti(OH)4": {"spin": "singlet", "reacting_bonds": ["Ti–O 1.80 Å, order 1.05"], "dipole_D": 0.01, "symmetry_number": 2}, "HBr": {"spin": "singlet", "reacting_bonds": ["H–Br 1.42 Å, order 0.99"], "dipole_D": 0.95, "symmetry_number": 1}}, "reaction_enthalpy_at_298_K_kJ_mol": {"ωB97M-V": 29.6, "PW6B95-D3(BJ)": 34.8, "PBE0-D3(BJ)": 36.6, "r²SCAN-D4": 33.7, "CCSD(T)": 34.9, "range": "7.0 kJ/mol, 21% of their mean size", "signs": "agree"}, "of_which_zero_point_kJ_mol": -8.9, "reaction_entropy_at_298_K_J_mol_K": -4.5, "ωB97M-V_reaction_free_energy_at_1_bar_kJ_mol": {"100 °C": 31.1, "200 °C": 31.2, "300 °C": 31.2, "400 °C": 30.9}, "paths": [{"whole_spin": "singlet", "tries": 300, "path": "The lowest found. A lower one may exist.", "stages": [{"saddle_between": "the reactants' complex and the products' complex, by descents in DFT", "imaginary_mode_cm-1": "476i", "enthalpy_over_the_free_reactants_at_298_K_kJ_mol": {"ωB97M-V": 14.2, "PW6B95-D3(BJ)": 18.2, "PBE0-D3(BJ)": 9.3, "r²SCAN-D4": 2.2, "CCSD(T)": 19.2, "range": "17.0 kJ/mol, 135% of their mean size", "signs": "agree"}, "of_which_zero_point_kJ_mol": -4.2, "entropy_at_298_K_J_mol_K": -152.7, "parting": ["Ti–Br 3.42 Å, order 0.15", "H–O 1.32 Å, order 0.30"], "forming": ["Ti–O 1.92 Å, order 0.71", "H–Br 1.61 Å, order 0.66"], "charge_on_the_first_reactants_atoms_e": -0.03, "structure_Å": "Ti 0.00 0.00 0.00; Br -1.91 2.22 1.76; O 1.16 0.83 1.07; H 0.90 1.63 1.55; O 0.81 -1.42 -0.71; H 0.78 -1.81 -1.59; O -0.72 1.04 -1.25; H -1.14 1.89 -1.10; O -1.46 -0.57 1.10; H -1.83 0.63 1.54; H -1.42 -1.23 1.80"}], "lowest_complexes_found": [{"what": "the reactants' complex", "enthalpy_over_the_free_reactants_at_298_K_kJ_mol": {"ωB97M-V": -38.5, "PW6B95-D3(BJ)": -35.7, "PBE0-D3(BJ)": -35.2, "r²SCAN-D4": -40.4, "range": "5.2 kJ/mol, 14% of their mean size", "signs": "agree"}, "entropy_at_298_K_J_mol_K": -142.5, "parting": ["Ti–Br 2.43 Å, order 0.89", "H–O 0.97 Å, order 0.95"], "forming": ["Ti–O 2.39 Å, order 0.30", "H–Br 2.67 Å, order 0.04"], "charge_on_the_first_reactants_atoms_e": -0.15}]}], "rates": {"°C": [100, 200, 300, 400], "log10_rate_constant_cm3_per_molecule_and_s": {"ωB97M-V": [-16.4, -15.9, -15.5, -15.2], "PW6B95-D3(BJ)": [-17.0, -16.3, -15.9, -15.5], "PBE0-D3(BJ)": [-15.8, -15.3, -15.0, -14.8], "r²SCAN-D4": [-14.9, -14.6, -14.4, -14.3], "CCSD(T)": [-17.1, -16.4, -15.9, -15.6], "range": [2.2, 1.8, 1.5, 1.3]}, "ωB97M-V_log10_chance_per_collision": [-7.2, -6.7, -6.3, -6.0], "ωB97M-V_limited_at_300_°C_by": "a saddle", "ωB97M-V_tunnelling_factor_at_the_highest_saddle": [1.0, 1.0, 1.0, 1.0]}, "run_times": ["search over shapes, conformers and spins, with the learned potential OrbMol-v2, 4 runs (2 to 9 atoms): 13 to 36 s each on 4 vCPUs (AMD EPYC, Intel Xeon).", "ωB97X-D3(BJ) relaxations and vibrations, and single points in four functionals, in PySCF, 2 runs (8 to 9 atoms): 307 to 376 s each on 8 vCPUs (AMD EPYC).", "ωB97X-D3(BJ) relaxations and vibrations, and single points in four functionals, in PySCF, 2 runs (2 to 3 atoms): 10 to 18 s each on 4 vCPUs (AMD EPYC).", "search for a reaction's path, with the learned potential OrbMol-v2, 2 runs (11 atoms): 263 to 591 s each on 16 vCPUs (AMD EPYC).", "ωB97X-D3(BJ) saddle search and vibrations, and single points in four functionals, in PySCF (11 atoms): 1,888 s on 8 vCPUs (Intel Xeon).", "ωB97X-D3(BJ) relaxation of a complex, its vibrations, and single points in four functionals, in PySCF (11 atoms): 931 s on 8 vCPUs (AMD EPYC).", "CCSD(T) in a triple-zeta basis, and MP2 in that and a quadruple-zeta one, in PySCF, 2 runs (8 to 11 atoms): 557 to 998 s each on 16 vCPUs (AMD EPYC).", "CCSD(T) in a triple-zeta basis, and MP2 in that and a quadruple-zeta one, in PySCF, 2 runs (2 to 3 atoms): 5 to 6 s each on 4 vCPUs (AMD EPYC).", "CCSD(T) in a triple-zeta basis, and MP2 in that and a quadruple-zeta one, in PySCF (9 atoms): 1,013 s on 8 vCPUs (Intel Xeon)."]}